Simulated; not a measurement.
{"solid": "WCl6", "about": "A crystal that was tested as a rival to conductors in their atomic layer deposition. It may be unstable, or no solid at these temperatures. It was relaxed from 2 structures of databases, of which the lowest goes on, with no shaking. No other forms were searched, so this needn't be the lowest or the usual one.", "method": "Plane-wave PAW DFT, with no Hubbard U or spin–orbit coupling. rev-vdW-DF2 made the structures, and the other functionals are single points on those. Each energy had a search for lower electronic states, and is extrapolated to no smearing. optB88-vdW is close kin to rev-vdW-DF2, so their agreement shows little, and RPBE has no dispersion, which leaves layered and molecular crystals strained or unbound. Every functional's thermal terms come from rev-vdW-DF2's harmonic phonons (by phonopy), at a fixed volume, with no electronic, magnetic or configurational entropy. Melting, sublimation and other changes of phase are ignored.", "lab_check": "This sort of solid hasn't been checked against measurements here.", "formation_in_eV_an_atom": {"from": "solid W and Cl₂ as an ideal gas at 1 bar", "static_energy": {"rev-vdW-DF2": -1.039, "r²SCAN+rVV10": -1.118, "optB88-vdW": -1.122, "RPBE": -0.791}, "agreement_on_that": "The methods agree on the sign, and range over 0.33 eV an atom, or 33% of their mean.", "enthalpy_at_298_K": {"rev-vdW-DF2": -1.022, "r²SCAN+rVV10": -1.101, "optB88-vdW": -1.105, "RPBE": -0.774}, "free_energy_at_200_°C": {"rev-vdW-DF2": -0.709, "r²SCAN+rVV10": -0.788, "optB88-vdW": -0.792, "RPBE": -0.461}, "free_energy_at_300_°C": {"rev-vdW-DF2": -0.645, "r²SCAN+rVV10": -0.724, "optB88-vdW": -0.729, "RPBE": -0.397}, "free_energy_at_400_°C": {"rev-vdW-DF2": -0.583, "r²SCAN+rVV10": -0.662, "optB88-vdW": -0.666, "RPBE": -0.334}}, "in_rev-vdW-DF2": {"space_group": "R-3 (148)", "volume_in_Å³_an_atom": 25.75, "shortest_distances_in_Å": {"Cl–Cl": 3.258, "Cl–W": 2.304}, "structure": {"cell": {"a_Å": 6.603, "b_Å": 6.603, "c_Å": 6.603, "alpha": 55.088, "beta": 55.088, "gamma": 55.088}, "fractional_positions": "W 0.0000 0.0000 0.0000; Cl 0.3855 0.0833 0.7694; Cl 0.6145 0.9167 0.2306; Cl 0.0833 0.7694 0.3855; Cl 0.7694 0.3855 0.0833; Cl 0.9167 0.2306 0.6145; Cl 0.2306 0.6145 0.9167"}, "other_forms": [{"space_group": "P-3m1 (164)", "higher_by_eV_an_atom": 0.0}], "phonons": {"atoms_in_the_supercell": 28, "highest_in_cm⁻¹_with_no_LO–TO_splitting": 392, "zero_point_energy_in_eV_an_atom": 0.033, "entropy_at_298_K_in_J/K_a_mole_of_formula_units": 253.4}}, "Kohn–Sham_gap_in_eV_on_the_k-mesh,_which_can_miss_the_band_edges_or_a_crossing": {"rev-vdW-DF2": 1.6, "r²SCAN+rVV10": 1.85, "optB88-vdW": 1.61, "RPBE": 1.71}, "doubts": ["Some of these results are doubtful; see the notes after them."], "notes_on_the_results": {"doubts": ["1.2% of its modes are imaginary, down to 46i cm⁻¹, so either this structure would distort or the supercell or its k-mesh is too small. They count as 50 cm⁻¹, which makes its entropy doubtful."]}, "run_times": ["rev-vdW-DF2 relaxation of a crystal, 2 runs (7 to 21 atoms): 8 to 14 s each on 16 vCPUs (AMD EPYC).", "rev-vdW-DF2 single point, with a search for lower electronic states, 2 runs (7 to 21 atoms): 7 to 11 s each on 16 vCPUs (AMD EPYC).", "r²SCAN+rVV10 single point, with a search for lower electronic states (7 atoms): 9 s on 16 vCPUs (AMD EPYC).", "optB88-vdW single point, with a search for lower electronic states (7 atoms): 7 s on 16 vCPUs (AMD EPYC).", "RPBE single point, with a search for lower electronic states (7 atoms): 9 s on 16 vCPUs (AMD EPYC).", "rev-vdW-DF2 forces for phonopy's finite displacements, in the DFT code (28 atoms): 53 s on 16 vCPUs (AMD EPYC)."]}